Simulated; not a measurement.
{"series": "Paramagnetic pairs with In on a site of Ga in β-Ga₂O₃, at the charge 0", "what_changes": "its partner (a small v is a vacancy)", "about": "These values are gathered from the members' own records, and the series may have further members that aren't given here. A pair of members is compared in the methods that have both. The methods disagree on it if two put it in opposite orders, each by more than any stated margin, and it's otherwise too close to tell if one is within that margin. Signs are counted likewise. A percentage is null where the mean size is within the margin. Agreement between methods doesn't show that they're right.", "quantities": [{"quantity": "the principal hyperfine coupling of ⁶⁹Ga, for the shell and along the axis where it's largest in HSE06, in MHz", "methods_and_checks": ["These are calculated by DFT in VASP, in HSE06, a dielectric-dependent PBE0, r²SCAN and PBEsol, all at HSE06's static structure, with no spin–orbit coupling. Even in the hybrids, a small isotropic part can be off by tens of per cent or more for that reason, as each record's tests on radicals show. Each cell has one k-point. For the same spin density a coupling goes as 1/S. Against measured couplings, HSE06's median error in size was 7% for nuclei other than transition-metal guests' own, which passed our check, and 39% for those, which missed it: d³ and d⁵ ions were too small, and the d⁷ and d⁸ ions of Co, Ni and Cu too large."], "members": [{"member": "Be_Ga, S = 1/2", "note": "on site 1 of Ga's 2 kinds (4 O at a mean 1.84 Å in the crystal) and site 2 of Ga's 2 kinds (6 O at a mean 2.00 Å in the crystal)", "HSE06": -44.7, "DD-PBE0": -44.3, "r²SCAN": -45.6, "PBEsol": -45.8}, {"member": "Ca_Ga, S = 1/2", "note": "on site 2 of Ga's 2 kinds (6 O at a mean 2.00 Å in the crystal) and site 2 of Ga's 2 kinds (6 O at a mean 2.00 Å in the crystal)", "HSE06": -77.7, "DD-PBE0": -77.4, "r²SCAN": -78.0, "PBEsol": -57.2}, {"member": "Fe_Ga, S = 5/2", "note": "on site 2 of Ga's 2 kinds (6 O at a mean 2.00 Å in the crystal) and site 2 of Ga's 2 kinds (6 O at a mean 2.00 Å in the crystal)", "HSE06": 8.95, "DD-PBE0": 8.78, "r²SCAN": 11.1, "PBEsol": 14.3}, {"member": "Mg_Ga, S = 1/2", "note": "on site 2 of Ga's 2 kinds (6 O at a mean 2.00 Å in the crystal) and site 2 of Ga's 2 kinds (6 O at a mean 2.00 Å in the crystal)", "HSE06": -81.4, "DD-PBE0": -80.9, "r²SCAN": -80.8, "PBEsol": -60.4}, {"member": "Ti_Ga, S = 1/2", "note": "on site 2 of Ga's 2 kinds (6 O at a mean 2.00 Å in the crystal) and site 2 of Ga's 2 kinds (6 O at a mean 2.00 Å in the crystal); the PAW file's error in its metal's a is large. In PBEsol this coupling differs between the one k-point and a mesh by 26% of the larger.", "HSE06": 132.0, "DD-PBE0": 127.0, "r²SCAN": 231.0, "PBEsol": 324.0}, {"member": "Zn_Ga, S = 1/2", "note": "on site 1 of Ga's 2 kinds (4 O at a mean 1.84 Å in the crystal) and site 2 of Ga's 2 kinds (6 O at a mean 2.00 Å in the crystal)", "HSE06": -52.1, "DD-PBE0": -51.6, "r²SCAN": -52.0, "PBEsol": -50.4}], "agreement": {"margin": 1.0, "all methods": {"on_each_member's_sign": {"agree": 6, "disagree": 0}, "on_each_pair's_order": {"agree": 15, "disagree": 0}}, "DD-PBE0 against HSE06": {"on_each_member's_sign": {"agree": 6, "disagree": 0}, "on_each_pair's_order": {"agree": 15, "disagree": 0}, "mean_difference": -0.578, "mean_absolute_difference_as_percent_of_the_mean_size": 1.7, "mean_absolute_difference_in_changes_between_members_as_percent_of_their_mean_size": 2.2}, "r²SCAN against HSE06": {"on_each_member's_sign": {"agree": 6, "disagree": 0}, "on_each_pair's_order": {"agree": 15, "disagree": 0}, "mean_difference": 16.8, "mean_absolute_difference_as_percent_of_the_mean_size": 26.0, "mean_absolute_difference_in_changes_between_members_as_percent_of_their_mean_size": 38.0}, "PBEsol against HSE06": {"on_each_member's_sign": {"agree": 6, "disagree": 0}, "on_each_pair's_order": {"agree": 15, "disagree": 0}, "mean_difference": 39.9, "mean_absolute_difference_as_percent_of_the_mean_size": 60.9, "mean_absolute_difference_in_changes_between_members_as_percent_of_their_mean_size": 77.8}}}, {"quantity": "the principal hyperfine coupling of ¹⁷O, for the shell and along the axis where it's largest in HSE06, in MHz", "methods_and_checks": ["These are calculated by DFT in VASP, in HSE06, a dielectric-dependent PBE0, r²SCAN and PBEsol, all at HSE06's static structure, with no spin–orbit coupling. Even in the hybrids, a small isotropic part can be off by tens of per cent or more for that reason, as each record's tests on radicals show. Each cell has one k-point. For the same spin density a coupling goes as 1/S. Against measured couplings, HSE06's median error in size was 7% for nuclei other than transition-metal guests' own, which passed our check, and 39% for those, which missed it: d³ and d⁵ ions were too small, and the d⁷ and d⁸ ions of Co, Ni and Cu too large."], "members": [{"member": "Be_Ga, S = 1/2", "note": "on site 1 of Ga's 2 kinds (4 O at a mean 1.84 Å in the crystal) and site 2 of Ga's 2 kinds (6 O at a mean 2.00 Å in the crystal)", "HSE06": -311.0, "DD-PBE0": -315.0, "r²SCAN": -331.0, "PBEsol": -203.0}, {"member": "Ca_Ga, S = 1/2", "note": "on site 2 of Ga's 2 kinds (6 O at a mean 2.00 Å in the crystal) and site 2 of Ga's 2 kinds (6 O at a mean 2.00 Å in the crystal)", "HSE06": -307.0, "DD-PBE0": -312.0, "r²SCAN": -305.0, "PBEsol": -176.0}, {"member": "Fe_Ga, S = 5/2", "note": "on site 2 of Ga's 2 kinds (6 O at a mean 2.00 Å in the crystal) and site 2 of Ga's 2 kinds (6 O at a mean 2.00 Å in the crystal)", "HSE06": -19.7, "DD-PBE0": -19.6, "r²SCAN": -21.8, "PBEsol": -20.1}, {"member": "Mg_Ga, S = 1/2", "note": "on site 2 of Ga's 2 kinds (6 O at a mean 2.00 Å in the crystal) and site 2 of Ga's 2 kinds (6 O at a mean 2.00 Å in the crystal)", "HSE06": -310.0, "DD-PBE0": -315.0, "r²SCAN": -306.0, "PBEsol": -173.0}, {"member": "Ti_Ga, S = 1/2", "note": "on site 2 of Ga's 2 kinds (6 O at a mean 2.00 Å in the crystal) and site 2 of Ga's 2 kinds (6 O at a mean 2.00 Å in the crystal); the PAW file's error in its metal's a is large", "HSE06": 8.17, "DD-PBE0": 8.05, "r²SCAN": 5.52, "PBEsol": 3.12}, {"member": "Zn_Ga, S = 1/2", "note": "on site 1 of Ga's 2 kinds (4 O at a mean 1.84 Å in the crystal) and site 2 of Ga's 2 kinds (6 O at a mean 2.00 Å in the crystal)", "HSE06": -308.0, "DD-PBE0": -312.0, "r²SCAN": -310.0, "PBEsol": -182.0}], "agreement": {"margin": 1.0, "all methods": {"on_each_member's_sign": {"agree": 6, "disagree": 0}, "on_each_pair's_order": {"agree": 11, "disagree": 2, "too_close_to_tell": 2}}, "DD-PBE0 against HSE06": {"on_each_member's_sign": {"agree": 6, "disagree": 0}, "on_each_pair's_order": {"agree": 13, "disagree": 0, "too_close_to_tell": 2}, "mean_difference": -3.0, "mean_absolute_difference_as_percent_of_the_mean_size": 1.4, "mean_absolute_difference_in_changes_between_members_as_percent_of_their_mean_size": 1.6}, "r²SCAN against HSE06": {"on_each_member's_sign": {"agree": 6, "disagree": 0}, "on_each_pair's_order": {"agree": 11, "disagree": 1, "too_close_to_tell": 3}, "mean_difference": -3.46, "mean_absolute_difference_as_percent_of_the_mean_size": 2.6, "mean_absolute_difference_in_changes_between_members_as_percent_of_their_mean_size": 5.4}, "PBEsol against HSE06": {"on_each_member's_sign": {"agree": 6, "disagree": 0}, "on_each_pair's_order": {"agree": 11, "disagree": 2, "too_close_to_tell": 2}, "mean_difference": 82.8, "mean_absolute_difference_as_percent_of_the_mean_size": 40.2, "mean_absolute_difference_in_changes_between_members_as_percent_of_their_mean_size": 45.5}}}]}